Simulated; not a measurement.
{"formula": "La2Ni5Al5", "space_group": "Pm", "property": "plasma frequency and Fermi velocity", "method": {"name": "r²SCAN", "program": "The DFT code and BoltzTraP2 26.3.1", "known_error": "In our tests on 28 metals, its plasma frequencies missed the measured ones by 13% in the median and were mostly too high, most of all in the magnets Fe and FeSn, at 1.7 and 2.6 times the measured."}, "notes": ["BoltzTraP2 interpolated the bands from 1944 irreducible k-points. The sums over the Fermi surface are at 300 K, without spin–orbit coupling. The plasma frequency is Drude's, unscreened. All electrons are taken to have one mean free path λ, which isn't calculated. Correlations that make electrons heavier are left out."], "values": {"plasma_frequency_eV": 2.55, "rms_fermi_velocity_1e5_m_per_s": 2.54, "resistivity_times_mean_free_path_1e-16_ohm_m2": 21.2, "lowest_plasma_frequency_eV": 1.66, "highest_plasma_frequency_eV": 3.61, "resistivity_times_mean_free_path_along_best_axis_1e-16_ohm_m2": 10.8, "resistivity_times_mean_free_path_along_worst_axis_1e-16_ohm_m2": 46.7}, "structure": {"cell": {"a": 9.047, "b": 4.122, "c": 15.655, "beta": 89.95}, "sites": [["La", "1a", 0, 0, 0], ["La", "1a", -0.0012, 0, 0.3332], ["La", "1a", 0.4959, 0, 0.8323], ["La", "1a", 0.4988, 0, 0.5051], ["La", "1b", 0.4827, 0.5, 0.1675], ["La", "1b", 0.9916, 0.5, 0.6742], ["Ni", "1a", 0.1436, 0, 0.8172], ["Ni", "1a", 0.1996, 0, 0.1676], ["Ni", "1a", 0.6993, 0, 0.67], ["Ni", "1b", 0.2231, 0.5, 0.0735], ["Ni", "1b", 0.2246, 0.5, 0.2607], ["Ni", "1b", 0.2678, 0.5, 0.5818], ["Ni", "1b", 0.2708, 0.5, 0.7569], ["Ni", "1b", 0.4909, 0.5, 0.9869], ["Ni", "1b", 0.4949, 0.5, 0.3487], ["Ni", "1b", 0.7259, 0.5, 0.7614], ["Ni", "1b", 0.7276, 0.5, 0.5777], ["Ni", "1b", 0.7667, 0.5, 0.0794], ["Ni", "1b", 0.7668, 0.5, 0.2567], ["Ni", "1b", 0.992, 0.5, 0.8493], ["Ni", "1b", 0.9949, 0.5, 0.4905], ["Al", "1a", 0.1446, 0, 0.521], ["Al", "1a", 0.284, 0, 0.6743], ["Al", "1a", 0.3423, 0, 0.0236], ["Al", "1a", 0.3434, 0, 0.3122], ["Al", "1a", 0.6438, 0, 0.0188], ["Al", "1a", 0.6441, 0, 0.3172], ["Al", "1a", 0.793, 0, 0.1676], ["Al", "1a", 0.8452, 0, 0.5276], ["Al", "1a", 0.8518, 0, 0.8124], ["Al", "1b", 0.005, 0.5, 0.1675], ["Al", "1b", 0.2422, 0.5, 0.9116], ["Al", "1b", 0.2473, 0.5, 0.421], ["Al", "1b", 0.5061, 0.5, 0.6682], ["Al", "1b", 0.7445, 0.5, 0.9202], ["Al", "1b", 0.7482, 0.5, 0.4174]], "relaxed_in": "r²SCAN", "starting_structure": "a guess, made by putting other elements into another crystal's structure, and relaxing or resizing it with learned potentials"}, "ground_state": {"method": "r²SCAN", "program": "dft", "energy_above_hull_meV_per_atom": 46, "magnetic_order": "none"}, "notes_on_the_results": {"notes": ["The plasma frequency is 3.61 eV along b, 1.94 at 11° from a and 1.66 at 11° from the normal to the ab plane, with a root mean square of 2.55. On their own k-mesh, these sums have 0.63 states per eV and atom at the Fermi level.", "The resistivity times λ is 10.8 × 10⁻¹⁶ Ω m² along b, 36.4 at 12° from a and 46.7 at 12° from the normal to the ab plane, with a harmonic mean of 21.2."]}, "run_times": {"this_property": ["r²SCAN single point with band energies, 14 runs (36 atoms, 84 k-points): from 1.7 min (bands at 44 k-points) to 9.6 min (bands at 357 k-points) on 16 vCPUs, summing to 77 min.", "BoltzTraP2, band interpolation and Boltzmann transport, 5 runs (36 atoms, 18 bands): from 3 s (44 irreducible k-points) to 16 s (1,944 irreducible k-points) on 4 vCPUs, summing to 30 s.", "Together these used 21 vCPU-hours."]}}